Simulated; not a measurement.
{"formula": "InP5", "space_group": "Pmc2_1", "property": "effective masses", "method": {"name": "r²SCAN+rVV10 without spin–orbit coupling or phonons, as the bare bands' conductivity masses, averaged over each edge's carriers at 300 K", "program": "The DFT code and BoltzTraP2 26.3.1", "known_error": "In our tests against HSE06 with spin–orbit coupling, r²SCAN's mean masses were 8% off for the electrons of 12 semiconductors and 13% off for the holes of nine, which were mostly too light."}, "notes": ["A carrier's mass is the harmonic mean over directions.", "The distance to the next band is the least at one k-point, among the states within 0.1 eV of the edge.", "Spin–orbit coupling on its heavy atoms can change the masses markedly.", "Coordinates of k are in the reciprocal axes of the conventional cell."], "caution": "The crystal's structure or ground state is in some doubt; see the notes after the results.", "values": {"electron_mass_mₑ": 0.48, "electron_masses_by_direction_mₑ": {"along b": 0.29, "along c": 0.69, "along a": 0.76}, "electron_density_of_states_mass_mₑ": 0.84, "effective_density_of_conduction_states_at_300_K_per_cm3": 1.9e+19, "conduction_bottom_at": "near k = (0, 0.41, 0)", "distance_to_the_next_conduction_band_eV": 0.23, "hole_mass_mₑ": 0.76, "hole_masses_by_direction_mₑ": {"along a": 0.51, "along c": 0.78, "along b": 1.5}, "hole_density_of_states_mass_mₑ": 1.6, "effective_density_of_valence_states_at_300_K_per_cm3": 4.9e+19, "valence_top_at": "near k = (0.39, 0, 0)", "distance_to_the_next_valence_band_eV": 0.02}, "structure": {"cell": {"a": 6.447, "b": 6.603, "c": 11.988}, "sites": [["In", "2a", 0, 0.0239, 0], ["In", "2b", 0.5, 0.2455, 0.3318], ["P", "2a", 0, 0.3619, 0.2941], ["P", "2a", 0, 0.3121, 0.8195], ["P", "2a", 0, 0.3952, 0.1158], ["P", "2b", 0.5, 0.1421, 0.9793], ["P", "2b", 0.5, 0.3209, 0.8247], ["P", "2b", 0.5, 0.3847, 0.1066], ["P", "4c", 0.251, 0.394, 0.568], ["P", "4c", 0.2528, 0.1831, 0.7172]], "relaxed_in": "r²SCAN+rVV10", "starting_structure": "a guess, made by putting other elements into another crystal's structure, and relaxing or resizing it with learned potentials"}, "ground_state": {"method": "r²SCAN+rVV10", "program": "dft", "energy_above_hull_meV_per_atom": 103, "magnetic_order": "none"}, "notes_on_the_results": {"notes": ["The remaining notes are on the crystal's structure and ground state.", "The crystal's strongest bonds, judged by their lengths, formed layers before its relaxation, and now form a three-dimensional network.", "At its size, the gap in r²SCAN+rVV10 is typically 20 to 40% too narrow, by our tests, and can be under half the real one."]}, "run_times": {"this_property": ["r²SCAN+rVV10 single point with band energies, 7 runs (24 atoms, 48 k-points): from 8 s (bands at 1 k-point) to 56 s (bands at 320 k-points) on 16 vCPUs (AMD EPYC), summing to 4.0 min.", "BoltzTraP2, band interpolation and Boltzmann transport (24 atoms, 8 bands, 668 irreducible k-points): 9 s on 4 vCPUs (AMD EPYC).", "Together these used 65 vCPU-minutes."]}}